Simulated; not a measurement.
{"subject": "a clean grain boundary", "material": "TaN (WC type)", "boundary": "(11-25) twin boundary", "method": "Plane-wave PAW DFT in our DFT code, at 0 K, without vibrations or spin–orbit coupling. The cell is a periodic bicrystal of 100 atoms, with two equivalent boundaries about 14 Å apart. r²SCAN relaxed its atoms (to 0.01 eV/Å, from a shaken start in place of the program's test for saddles) and its third vector, with the other two held at r²SCAN's bulk lattice. The boundary's energy is the bicrystal's excess over the perfect crystal, on the same k-points in the plane. The work of separation is the energy to part one boundary into two faces in the same repeat, so it has no plastic work and no larger reconstruction. The faces are as the cut leaves them, and may keep part of the boundary. r²SCAN relaxed the faces on a coarser mesh, and their energy is on the bicrystal's. The values in PBEsol and RPBE are single points on r²SCAN's structures, scaled evenly to each method's own bulk volume. The bicrystal's mesh has 90 k-points, a Gaussian smearing of 0.15 eV is extrapolated to none, and the smooth cutoff's middle is 510 eV in r²SCAN, 480 eV in PBEsol and 480 eV in RPBE. The search for lower electronic states was on for these energies.", "search": "Potentials only proposed the structures. 1,993 trials, many with annealing, varied the grains' slide and the boundary's number of atoms, in repeats of up to 2 coincidence cells, at the crystal's own composition. Most ran on the learned potential NEP89, and the learned potential PET-MAD ranked the best. The first two searches, which were independent, ended on the same energy. r²SCAN relaxed 4 candidates, and this is the lowest that ended soundly, or the simplest within 0.003 J/m² plus 0.7% of it. The cut is the weakest that the potential found among 79 flat and wavy ones, with the two weakest compared in r²SCAN.", "lab_check": "Our energies of conducting compounds' boundaries have no lab check, as we found no usable measurement.", "our_tests": "These are of samples from all our crystals. Of 62 boundaries searched again, about three times as long and from other seeds, 4 fell by 3 to 5% in energy and no other by over 1%. In 30, grains 1.7 times as thick changed the energy by 1.3% on average (at most 6.5%), and the excess volume by 0.03 Å (10% of its mean). Relaxing 13 again, with no symmetry and the program's own tolerances and test for saddles, left 12 within 0.5%, while one grain of the other transformed. On six, VASP's r²SCAN was within 3% of our DFT code's in the work of separation, and in the energy within 4%, or 0.003 J/m² for a twin of 0.02.", "doubts": ["Its work of separation is an upper bound, as a larger repeat or a further search may find a weaker cut."], "geometry": {"relation": "The upper grain is the lower one turned by 180° about the boundary's normal.", "disorientation_deg": 73, "lower_grain's_directions": {"x": "[1-100]", "y": "[5 5 -10 -6]"}, "r²SCAN_lattice_constants_A": [2.937, 2.937, 2.885], "in_series": ["twins by 180° on planes through [1-100], at 43° (twice the plane's angle to (0001))"]}, "boundary_energy_J_m2": {"r²SCAN": 3.011, "PBEsol": 3.006, "RPBE": 2.577}, "work_of_separation_J_m2": {"r²SCAN": 3.92, "PBEsol": 4.23, "RPBE": 3.1}, "agreement": "The methods agree on the sign of the boundary's energy, and span 14% of r²SCAN's value. The methods agree on the sign of the work of separation, and span 29% of r²SCAN's value.", "r²SCAN_plain_faces": {"about": "r²SCAN relaxed the perfect crystal's slab, 14 Å thick or more and in its smallest repeat, at the flat cut on this plane that the potential found weakest. Where the grains' planes differ, it's the mean of their two slabs. They weren't rebuilt, and here lie well above the faces that the boundary's own cut leaves. The work to those faces is the work of that cleaving less the boundary's energy.", "work_of_cleaving_the_perfect_crystal_J_m2": 7.61, "work_of_separation_to_those_faces_J_m2": 4.6}, "r²SCAN_form": {"about": "A bond joins unlike atoms within 2.78 Å, so any between like atoms go uncounted. An atom is disturbed if its nearest shells, of twelve or more atoms, lie, as a root mean square, over a tenth of the shortest bond from their places in either grain. A hole's radius is the distance from its middle to the nearest nucleus. Counts are for one boundary.", "excess_volume_A3_per_A2": 0.39, "repeat_in_coincidence_cells": 1, "repeat's_area_A2": 40.1, "the_boundary's_plane_is": "no mirror or glide plane", "disturbed_atoms_per_nm2": 47.4, "net_bonds_missing_per_nm2": 15.0, "bonds_cut_in_separation_per_nm2": 24.9, "shortest_distances_A": {"bicrystal": {"N–N": 2.52, "N–Ta": 1.98, "Ta–Ta": 2.76}, "bulk": {"N–N": 2.88, "N–Ta": 2.23, "Ta–Ta": 2.88}}, "roomiest_hole's_radius_A": {"bicrystal": 2.11, "bulk": 1.84}}, "r²SCAN_sites": {"about": "The 12 most disturbed of the boundary's unlike sites, and then the bulk's.", "columns": ["element", "height_over_the_boundary_A", "in_each_repeat", "bonds", "shortest_bond_A", "mean_bond_A", "voronoi_volume_A3", "bader_charge_e"], "rows": [["N", 0.7, 1, 5, 2.05, 2.16, 12.0, -1.66], ["N", -0.54, 1, 5, 1.98, 2.09, 10.5, -1.68], ["Ta", -0.49, 1, 5, 2.05, 2.24, 12.4, 1.6], ["Ta", 0.56, 1, 5, 1.98, 2.13, 10.8, 1.6], ["N", -0.71, 1, 6, 2.12, 2.31, 12.4, -1.7], ["N", 1.23, 1, 6, 2.12, 2.3, 11.9, -1.67], ["N", -1.47, 1, 4, 2.1, 2.13, 13.1, -1.6], ["Ta", 0.89, 1, 5, 2.13, 2.22, 12.5, 1.65], ["Ta", -0.99, 1, 6, 2.05, 2.32, 11.9, 1.67], ["Ta", 1.46, 1, 5, 2.21, 2.33, 13.1, 1.26], ["Ta", 1.95, 1, 5, 2.12, 2.21, 12.3, 1.48], ["N", 1.94, 1, 5, 2.08, 2.16, 11.1, -1.6], ["Ta", "bulk", null, 6, 2.23, 2.23, 10.8, 1.66], ["N", "bulk", null, 6, 2.23, 2.23, 10.8, -1.66]]}, "r²SCAN_other_forms": [{"repeat_in_coincidence_cells": 1, "boundary_energy_J_m2": 3.019, "excess_volume_A3_per_A2": 0.5}, {"repeat_in_coincidence_cells": 2, "boundary_energy_J_m2": 3.09, "excess_volume_A3_per_A2": 0.62}], "r²SCAN_structure": {"about": "The relaxed bicrystal, in Cartesian Å. One boundary lies at z = 13.82, and the other at about 0.", "cell": [[5.086, 0.0, 0.0], [-2.543, 7.888, 0.0], [0.0, 0.0, 27.636]], "atoms": ["Ta 4.25 0.92 0.56", "N -0.08 5.58 0.70", "Ta 1.71 2.20 0.89", "N 2.38 6.88 1.23", "Ta -0.88 3.66 1.46", "N 2.52 0.47 1.94", "Ta 1.61 5.04 1.95", "N 0.02 1.78 2.32", "Ta -0.93 6.46 2.48", "N 2.50 3.17 2.81", "Ta 1.64 7.77 3.13", "N -0.07 4.53 3.32", "Ta 1.67 1.28 3.66", "N 2.49 5.88 3.87", "Ta 4.20 2.65 4.16", "N -0.06 7.26 4.44", "Ta 1.65 4.01 4.68", "N -0.05 0.75 4.99", "Ta -0.90 5.38 5.22", "N 2.50 2.12 5.51", "Ta 1.65 6.73 5.78", "N -0.05 3.49 6.03", "Ta 1.65 0.22 6.32", "N 2.49 4.85 6.57", "Ta 4.19 1.59 6.85", "N -0.05 6.21 7.12", "Ta 1.65 2.96 7.38", "N 2.49 7.58 7.65", "Ta -0.90 4.33 7.91", "N 2.50 1.06 8.18", "Ta 1.64 5.68 8.48", "N -0.04 2.43 8.70", "Ta -0.90 7.05 9.00", "N 2.49 3.81 9.26", "Ta 4.20 0.54 9.52", "N -0.05 5.17 9.81", "Ta 1.66 1.91 10.05", "N 2.48 6.53 10.36", "Ta -0.89 3.27 10.57", "N 2.48 0.04 10.83", "Ta 1.61 4.61 11.25", "N -0.02 1.42 11.39", "Ta -0.94 5.98 11.69", "N 2.57 2.75 11.81", "Ta 1.59 7.43 12.19", "N -0.14 4.11 12.35", "Ta 1.73 1.18 12.83", "N 2.43 5.55 13.11", "N -0.06 7.00 13.28", "Ta 4.29 2.30 13.33", "Ta -1.71 6.96 14.37", "N 2.62 2.31 14.52", "Ta 0.83 5.69 14.71", "N 0.17 1.00 15.05", "Ta 3.43 4.23 15.28", "N 0.03 7.42 15.76", "Ta 0.94 2.84 15.77", "N 2.53 6.11 16.14", "Ta 3.47 1.43 16.30", "N 0.04 4.72 16.63", "Ta 0.91 0.12 16.95", "N 2.62 3.36 17.14", "Ta 0.88 6.61 17.48", "N 0.06 2.01 17.69", "Ta -1.65 5.24 17.98", "N 2.60 0.63 18.26", "Ta 0.90 3.87 18.50", "N 2.59 7.14 18.80", "Ta 3.44 2.51 19.03", "N 0.04 5.77 19.33", "Ta 0.90 1.15 19.60", "N 2.59 4.40 19.85", "Ta 0.90 7.67 20.14", "N 0.05 3.04 20.39", "Ta -1.65 6.30 20.66", "N 2.59 1.68 20.93", "Ta 0.90 4.93 21.19", "N 0.05 0.31 21.47", "Ta 3.44 3.56 21.73", "N 0.05 6.83 22.00", "Ta 0.90 2.21 22.30", "N 2.59 5.45 22.52", "Ta 3.44 0.84 22.82", "N 0.06 4.08 23.08", "Ta -1.65 7.35 23.34", "N 2.59 2.72 23.62", "Ta 0.89 5.98 23.86", "N 0.06 1.36 24.17", "Ta 3.44 4.61 24.39", "N 0.07 7.84 24.65", "Ta 0.93 3.28 25.07", "N 2.56 6.47 25.21", "Ta 3.48 1.91 25.51", "N -0.02 5.14 25.63", "Ta 0.96 0.46 26.00", "N 2.68 3.78 26.17", "Ta 0.81 6.71 26.64", "N 0.11 2.34 26.93", "N 2.60 0.89 27.10", "Ta -1.75 5.58 27.15"]}, "notes_on_the_results": {"doubts": ["In r²SCAN, PBEsol and RPBE the cleaved cell is spin-polarised."]}, "run_times": ["search for the boundary's low forms, on the learned potential NEP89 (in LAMMPS) and the learned potential PET-MAD, 2 runs: 942 to 984 s each on 16 vCPUs (AMD EPYC).", "r²SCAN relaxation of the bulk, in our DFT code (2 atoms): 33 s on 16 vCPUs (AMD EPYC).", "r²SCAN relaxation of one form of the boundary, with single points of it and of the perfect crystal, in our DFT code, 3 runs (92 to 100 atoms): 1,159 to 2,597 s each on 16 vCPUs (Intel Xeon, Intel Xeon Platinum 8375C).", "r²SCAN relaxation of one form of the boundary, with single points of it and of the perfect crystal, in our DFT code (180 atoms): 2,824 s on 32 vCPUs (AMD EPYC 9755).", "r²SCAN single points of the bicrystal and the perfect crystal, in our DFT code (100 atoms): 1,946 s on 32 vCPUs (AMD EPYC).", "search for the weakest cut, on the learned potential PET-MAD (100 atoms): 152 s on 16 vCPUs (AMD EPYC).", "r²SCAN relaxation and single point of the cleaved cell, in our DFT code, 2 runs (100 atoms): 6,669 to 24,671 s each on 32 vCPUs (AMD EPYC, AMD EPYC 9755).", "PBEsol relaxation of the bulk, in our DFT code (2 atoms): 27 s on 16 vCPUs (AMD EPYC).", "PBEsol single points of the bicrystal and the perfect crystal, in our DFT code (100 atoms): 49 s on one H100.", "PBEsol single point of the cleaved cell, in our DFT code (100 atoms): 84 s on one H100.", "RPBE relaxation of the bulk, in our DFT code (2 atoms): 26 s on 16 vCPUs (AMD EPYC).", "RPBE single points of the bicrystal and the perfect crystal, in our DFT code (100 atoms): 45 s on one H100.", "RPBE single point of the cleaved cell, in our DFT code (100 atoms): 89 s on one H100.", "r²SCAN single points of the bicrystal and the perfect crystal, in our DFT code, 2 runs (96 to 180 atoms): 105 to 176 s each on one H100.", "search for the perfect crystal's weakest flat cut, on the learned potential PET-MAD (54 atoms): 25 s on 8 vCPUs (AMD EPYC).", "r²SCAN relaxation and single point of the cleaved cell, in our DFT code (54 atoms): 164 s on one H100."]}